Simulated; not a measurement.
{"material": "P-6m2 InSe(0001) on Cmcm Al₂TiO₅(010)", "family": "junctions of semiconductors and insulators", "design": {"substrate": "Al2TiO5", "film": "InSe P-6m2", "fit": 1}, "method": "One abrupt interface between two stoichiometric slabs in vacuum, at 0 K, with the film strained to the substrate. Indices are on the axes of each space group's standard setting. Each crystal was relaxed beforehand in r²SCAN+rVV10 in VASP. The learned potential PET-MAD ranked its faces and endings, and with D3 chose the arrangement, and but for magnetic metals and some other magnets set the film's thinning and inner displacements and each slab's far face, which DFT holds as they are. r²SCAN+rVV10 in our DFT code (PAW, 480 eV, dipole correction) relaxed up to 6 Å on each side of the interface, and the same atoms of each slab alone, for up to three pairs of endings. The values are those of the pair with the highest work of separation less the cost of its two cuts, which is the potential's less what the bare slabs gain in DFT. Band edges are those of the unstrained bulk crystals in HSE06, plus any spin–orbit shift from r²SCAN in VASP, lined up by the atoms' potentials in each slab's middle, and followed to the interface along any field there.", "check_against_measurements": {"summary": "The valence offsets were compared with published measurements on 103 pairs, whatever face was measured, and the conduction offsets on 40, many of them derived from measured gaps. They were 0.91 and 0.93 eV off (root mean square). Half of the valence offsets were within 0.38 eV, but 19 missed by over 1 eV, and the worst by 3.9 eV. Sorted afterwards, those with a face that is said to be made neutral by a partly filled plane, or with a warning of a field, did no better than predicting no change, and those with a gap of over 6 eV were about 1.2 eV off. The work and the dipole are unchecked. About a fifth of the library was added after this comparison: most of its magnets, ordered alloys and semimetals, every crystal of over 24 atoms, and those with Pr, Nd or a noble gas.", "properties": {"valence offset": {"bar": "missed, with a mean error in a change of 0.92 eV, against a bar of 0.35 and 1.76 for predicting no change", "least_change_taken_as_resolved": "0.95 eV"}, "conduction offset": {"bar": "missed, with a mean error in a change of 0.70 eV, against a bar of 0.35 and 1.42 for predicting no change", "least_change_taken_as_resolved": "0.95 eV"}}}, "known_limit": "Our DFT code often warns that a k-mesh, which is shifted off Γ, lacks the crystal's symmetry. For 107 bulk crystals with that warning, the HSE06 gaps were within 0.1 eV of VASP's. Its effect on the slabs is untested.", "warnings": ["Nothing tests how far the two crystals would react in time, or whether this interface could be grown. Other faces, endings or oxygen contents can give very different values."], "substrate": {"formula": "Al2TiO5", "space_group": "Cmcm", "lattice_lengths_A": [3.59, 9.327, 9.641], "face": "(010)", "cells_in_the_ending": 1, "outer_planes_before_relaxing": "O₂, Al₂ at 0.9 Å, TiO₂ at 1.3 Å, O₂ at 1.9 Å", "on_the_relaxed_bare_face": "each element's outermost atom lies at a depth of 0.0 Å for O, 1.0 Å for Ti and 1.1 Å for Al", "hse06_gap_eV": 4.72, "r2scan_rvv10_gap_without_spin_orbit_coupling_eV": 3.43, "spin_orbit_coupling_included": false, "bare_ionisation_energy_eV": 9.01, "bare_electron_affinity_eV": 4.29}, "film": {"formula": "InSe", "space_group": "P-6m2", "lattice_lengths_A": [4.026, 4.026, 16.891], "face": "(0001)", "cells_in_the_ending": 1, "outer_planes_before_relaxing": "Se, In at 1.3 Å", "on_the_relaxed_bare_face": "each element's outermost atom lies at a depth of 0.0 Å for Se and 1.3 Å for In", "note": "The lattice lengths are the unstrained crystal's, and the bare levels the strained film's.", "hse06_gap_eV": 1.1, "r2scan_rvv10_gap_without_spin_orbit_coupling_eV": 0.79, "spin_orbit_coupling_included": true, "bare_ionisation_energy_eV": 5.65, "bare_electron_affinity_eV": 4.55}, "fit": "5 cells of InSe(0001) on 2 of Al₂TiO₅(010), with [10-10] along [100], in 69.2 Å² and 208 atoms; the film is strained by +3.0% and −4.2% in the plane and +0.5% along its normal", "values": {"valence_offset_eV": 3.4, "conduction_offset_eV": -0.22, "work_of_separation_J_per_m2": 0.3, "shortest_distance_across_A": 3.1, "interface_dipole_eV": 0.04, "alignment": "straddling (type I), with the lower conduction edge in InSe and the higher valence edge in InSe"}, "standard_errors": {}, "definitions": {"valence_offset_eV": "The film's valence edge less the substrate's.", "conduction_offset_eV": "The film's conduction edge less the substrate's.", "work_of_separation_J_per_m2": "The energy to part the interface into two relaxed slabs, with the film still strained.", "shortest_distance_across_A": "The shortest distance between an atom of the substrate and one of the film.", "interface_dipole_eV": "How far joining raises the film's levels against the substrate's, from where a common vacuum level puts them."}, "search": ["the learned potential PET-MAD, with D3's dispersion, relaxed 32 placings, and has a work of separation of 0.37 J/m² for this one", "Al₂TiO₅ ends, before relaxing and in one cell of its face, in O₂, Al₂ at 0.9 Å, TiO₂ at 1.3 Å, O₂ at 1.9 Å", "InSe ends, before relaxing and in one cell of its face, in Se, In at 1.3 Å"], "other_endings": [], "bonding": "shortest distance across 3.10 Å (Se–O, the film's atom first); contacts within 1.17 times their covalent radii and 0.7 Å of both atoms' shortest: none", "structure": {"cell_A": [[-7.18, 0.0, 0.0], [-3.59, -9.641, 0.0], [0.0, 0.0, 64.8]], "symbols": "O O Al Al Ti O O O O O O Ti Al Al O O O O Al Al Ti O O O O O O Ti Al Al O O O O Al Al Ti O O O O O O Ti Al Al O O O O Al Al Ti O O O O O O Ti Al Al O O O O Al Al Ti O O O O O O Ti Al Al O O O O Al Al Ti O O O O O O Ti Al Al O O O O Al Al Ti O O O O O O Ti Al Al O O O O Al Al Ti O O O O O O Ti Al Al O O Se In In Se Se In In Se Se In In Se Se In In Se Se In In Se Se In In Se Se In In Se Se In In Se Se In In Se Se In In Se Se In In Se Se In In Se Se In In Se Se In In Se Se In In Se Se In In Se Se In In Se Se In In Se Se In In Se Se In In Se", "substrate_atoms": 128, "positions_from_the_learned_potential_A": [[-3.59, -5.79, 6.89], [-3.59, -8.67, 6.89], [-3.59, -0.43, 7.97], [-3.59, -4.38, 7.97], [-7.18, -7.23, 7.91], [-5.39, -4.12, 8.16], [-5.39, -0.69, 8.16], [-7.18, -2.41, 8.62], [-5.39, -7.23, 8.85], [-3.59, -5.44, 9.47], [-3.59, -9.02, 9.48], [-5.39, -2.41, 9.43], [-5.39, -8.99, 9.85], [-5.39, -5.47, 9.85], [-5.39, -3.71, 10.71], [-5.39, -1.11, 10.71], [-5.39, -5.96, 11.58], [-5.39, -8.5, 11.58], [-5.39, -0.54, 12.46], [-5.39, -4.28, 12.46], [-5.39, -7.23, 12.87], [-7.18, -4.18, 12.89], [-7.18, -0.64, 12.89], [-5.39, -2.41, 13.33], [-7.18, -7.23, 13.62], [-5.39, -5.46, 14.06], [-5.39, -9.0, 14.06], [-7.18, -2.41, 14.08], [-7.18, -9.1, 14.5], [-7.18, -5.36, 14.5], [-7.18, -3.69, 15.39], [-7.18, -1.13, 15.39], [-3.59, -5.95, 16.22], [-3.59, -8.51, 16.22], [-3.59, -0.54, 17.12], [-3.59, -4.28, 17.12], [-7.18, -7.23, 17.53], [-5.39, -4.18, 17.56], [-5.39, -0.64, 17.56], [-7.18, -2.41, 18.0], [-5.39, -7.23, 18.28], [-3.59, -5.46, 18.73], [-3.59, -9.0, 18.73], [-5.39, -2.41, 18.75], [-5.39, -9.1, 19.16], [-5.39, -5.36, 19.16], [-5.38, -3.68, 20.04], [-5.39, -1.14, 20.04], [-5.38, -5.93, 20.93], [-5.38, -8.53, 20.92], [-5.38, -0.65, 21.76], [-5.38, -4.18, 21.76], [-5.38, -7.23, 22.19], [-7.17, -4.2, 22.16], [-7.18, -0.62, 22.16], [-5.38, -2.41, 22.77], [-3.59, -7.23, 23.01], [-5.38, -5.51, 23.5], [-5.38, -8.95, 23.46], [-7.19, -2.41, 23.66], [-7.18, -9.2, 23.66], [-7.18, -5.27, 23.66], [-7.2, -3.83, 24.73], [-7.21, -0.99, 24.73], [-7.18, -5.79, 6.89], [-7.18, -8.67, 6.89], [-7.18, -0.43, 7.97], [-7.18, -4.38, 7.97], [-3.59, -7.23, 7.91], [-1.8, -4.12, 8.16], [-1.8, -0.69, 8.16], [-3.59, -2.41, 8.62], [-8.98, -7.23, 8.85], [-7.18, -5.44, 9.47], [-7.18, -9.02, 9.48], [-1.8, -2.41, 9.43], [-8.98, -8.99, 9.85], [-8.98, -5.47, 9.85], [-1.8, -3.71, 10.71], [-1.8, -1.11, 10.71], [-8.98, -5.96, 11.58], [-8.98, -8.5, 11.58], [-1.8, -0.54, 12.46], [-1.8, -4.28, 12.46], [-8.98, -7.23, 12.87], [-3.59, -4.18, 12.89], [-3.59, -0.64, 12.89], [-1.8, -2.41, 13.33], [-3.59, -7.23, 13.62], [-8.98, -5.46, 14.06], [-8.98, -9.0, 14.06], [-3.59, -2.41, 14.08], [-3.59, -9.1, 14.5], [-3.59, -5.36, 14.5], [-3.59, -3.69, 15.39], [-3.59, -1.13, 15.39], [-7.18, -5.95, 16.22], [-7.18, -8.51, 16.22], [-7.18, -0.54, 17.12], [-7.18, -4.28, 17.12], [-3.59, -7.23, 17.53], [-1.8, -4.18, 17.56], [-1.8, -0.64, 17.56], [-3.59, -2.41, 18.0], [-8.98, -7.23, 18.28], [-7.18, -5.46, 18.73], [-7.18, -9.0, 18.73], [-1.8, -2.41, 18.75], [-8.98, -9.1, 19.16], [-8.98, -5.36, 19.16], [-1.79, -3.69, 20.04], [-1.79, -1.14, 20.04], [-8.97, -5.93, 20.92], [-8.97, -8.54, 20.93], [-1.79, -0.64, 21.76], [-1.79, -4.18, 21.76], [-8.97, -7.23, 22.19], [-3.59, -4.2, 22.16], [-3.59, -0.62, 22.16], [-1.79, -2.41, 22.75], [-7.18, -7.23, 23.01], [-8.97, -5.51, 23.47], [-8.97, -8.95, 23.5], [-3.58, -2.41, 23.66], [-3.59, -9.19, 23.66], [-3.59, -5.27, 23.66], [-3.56, -3.83, 24.73], [-3.55, -0.99, 24.73], [-0.54, -0.56, 57.91], [-2.87, -0.56, 56.63], [-2.87, -0.56, 53.84], [-0.53, -0.56, 52.56], [-1.76, -2.49, 49.42], [-0.5, -0.56, 48.14], [-0.5, -0.56, 45.36], [-1.76, -2.49, 44.08], [-0.53, -0.56, 40.94], [-2.87, -0.56, 39.66], [-2.87, -0.56, 36.87], [-0.53, -0.56, 35.59], [-1.76, -2.49, 32.45], [-0.51, -0.56, 31.17], [-0.51, -0.57, 28.38], [-1.77, -2.49, 27.16], [-4.13, -2.49, 57.91], [-6.46, -2.49, 56.63], [-6.46, -2.49, 53.84], [-4.12, -2.49, 52.56], [-5.35, -4.42, 49.42], [-4.09, -2.49, 48.14], [-4.09, -2.49, 45.36], [-5.35, -4.42, 44.08], [-4.12, -2.49, 40.94], [-6.46, -2.49, 39.66], [-6.46, -2.49, 36.87], [-4.12, -2.49, 35.59], [-5.35, -4.42, 32.45], [-4.09, -2.49, 31.16], [-4.09, -2.49, 28.38], [-5.36, -4.44, 27.16], [-4.13, -6.35, 57.91], [-6.46, -6.35, 56.63], [-6.46, -6.34, 53.84], [-4.12, -6.34, 52.56], [-5.35, -8.28, 49.42], [-4.09, -6.35, 48.14], [-4.09, -6.34, 45.36], [-5.35, -8.27, 44.08], [-4.12, -6.35, 40.94], [-6.46, -6.35, 39.66], [-6.46, -6.34, 36.87], [-4.12, -6.34, 35.59], [-5.35, -8.28, 32.45], [-4.09, -6.35, 31.18], [-4.09, -6.35, 28.38], [-5.34, -8.27, 27.09], [-7.72, -4.42, 57.91], [-2.87, -4.42, 56.63], [-2.87, -4.41, 53.84], [-7.71, -4.41, 52.56], [-8.94, -6.35, 49.42], [-7.68, -4.42, 48.14], [-7.68, -4.42, 45.36], [-8.94, -6.34, 44.08], [-7.71, -4.42, 40.94], [-2.87, -4.42, 39.66], [-2.87, -4.41, 36.87], [-7.71, -4.41, 35.59], [-8.94, -6.35, 32.45], [-7.69, -4.42, 31.16], [-7.69, -4.41, 28.37], [-8.93, -6.35, 27.08], [-7.72, -8.28, 57.91], [-10.05, -8.27, 56.63], [-10.05, -8.27, 53.84], [-7.71, -8.27, 52.56], [-5.35, -0.56, 49.42], [-7.68, -8.28, 48.14], [-7.68, -8.27, 45.36], [-5.35, -0.56, 44.08], [-7.71, -8.27, 40.94], [-10.05, -8.28, 39.66], [-10.05, -8.27, 36.87], [-7.71, -8.27, 35.59], [-5.35, -0.56, 32.45], [-7.68, -8.27, 31.17], [-7.68, -8.28, 28.37], [-5.36, -0.55, 27.16]], "relaxed_positions_A": [[-3.59, -5.79, 6.89], [-3.59, -8.67, 6.89], [-3.59, -0.43, 7.97], [-3.59, -4.38, 7.97], [-7.18, -7.23, 7.91], [-5.39, -4.12, 8.16], [-5.39, -0.69, 8.16], [-7.18, -2.41, 8.62], [-5.39, -7.23, 8.85], [-3.59, -5.44, 9.47], [-3.59, -9.02, 9.48], [-5.39, -2.41, 9.43], [-5.39, -8.99, 9.85], [-5.39, -5.47, 9.85], [-5.39, -3.71, 10.71], [-5.39, -1.11, 10.71], [-5.39, -5.96, 11.58], [-5.39, -8.5, 11.58], [-5.39, -0.54, 12.46], [-5.39, -4.28, 12.46], [-5.39, -7.23, 12.87], [-7.18, -4.18, 12.89], [-7.18, -0.64, 12.89], [-5.39, -2.41, 13.33], [-7.18, -7.23, 13.62], [-5.39, -5.46, 14.06], [-5.39, -9.0, 14.06], [-7.18, -2.41, 14.08], [-7.18, -9.1, 14.5], [-7.18, -5.36, 14.5], [-7.18, -3.69, 15.39], [-7.18, -1.13, 15.39], [-3.59, -5.95, 16.22], [-3.59, -8.51, 16.22], [-3.59, -0.54, 17.12], [-3.59, -4.28, 17.12], [-7.18, -7.23, 17.53], [-5.39, -4.18, 17.56], [-5.39, -0.64, 17.56], [-7.18, -2.41, 18.0], [-5.39, -7.23, 18.28], [-3.59, -5.46, 18.73], [-3.59, -9.0, 18.73], [-5.39, -2.41, 18.75], [-5.39, -9.1, 19.16], [-5.39, -5.36, 19.16], [-5.38, -3.68, 20.04], [-5.38, -1.14, 20.04], [-5.38, -5.93, 20.91], [-5.38, -8.52, 20.91], [-5.38, -0.64, 21.77], [-5.38, -4.18, 21.77], [-5.38, -7.23, 22.2], [-7.17, -4.21, 22.16], [-7.17, -0.61, 22.16], [-5.38, -2.41, 22.76], [-3.59, -7.23, 23.01], [-5.38, -5.51, 23.47], [-5.38, -8.96, 23.43], [-7.18, -2.41, 23.67], [-7.17, -9.2, 23.67], [-7.18, -5.26, 23.67], [-7.2, -3.84, 24.72], [-7.2, -0.99, 24.72], [-7.18, -5.79, 6.89], [-7.18, -8.67, 6.89], [-7.18, -0.43, 7.97], [-7.18, -4.38, 7.97], [-3.59, -7.23, 7.91], [-1.8, -4.12, 8.16], [-1.8, -0.69, 8.16], [-3.59, -2.41, 8.62], [-8.98, -7.23, 8.85], [-7.18, -5.44, 9.47], [-7.18, -9.02, 9.48], [-1.8, -2.41, 9.43], [-8.98, -8.99, 9.85], [-8.98, -5.47, 9.85], [-1.8, -3.71, 10.71], [-1.8, -1.11, 10.71], [-8.98, -5.96, 11.58], [-8.98, -8.5, 11.58], [-1.8, -0.54, 12.46], [-1.8, -4.28, 12.46], [-8.98, -7.23, 12.87], [-3.59, -4.18, 12.89], [-3.59, -0.64, 12.89], [-1.8, -2.41, 13.33], [-3.59, -7.23, 13.62], [-8.98, -5.46, 14.06], [-8.98, -9.0, 14.06], [-3.59, -2.41, 14.08], [-3.59, -9.1, 14.5], [-3.59, -5.36, 14.5], [-3.59, -3.69, 15.39], [-3.59, -1.13, 15.39], [-7.18, -5.95, 16.22], [-7.18, -8.51, 16.22], [-7.18, -0.54, 17.12], [-7.18, -4.28, 17.12], [-3.59, -7.23, 17.53], [-1.8, -4.18, 17.56], [-1.8, -0.64, 17.56], [-3.59, -2.41, 18.0], [-8.98, -7.23, 18.28], [-7.18, -5.46, 18.73], [-7.18, -9.0, 18.73], [-1.8, -2.41, 18.75], [-8.98, -9.1, 19.16], [-8.98, -5.36, 19.16], [-1.79, -3.69, 20.04], [-1.79, -1.14, 20.04], [-8.97, -5.94, 20.91], [-8.97, -8.53, 20.91], [-1.79, -0.63, 21.77], [-1.79, -4.19, 21.77], [-8.97, -7.23, 22.2], [-3.59, -4.21, 22.16], [-3.59, -0.61, 22.16], [-1.79, -2.41, 22.74], [-7.18, -7.23, 23.01], [-8.97, -5.51, 23.44], [-8.97, -8.95, 23.47], [-3.58, -2.41, 23.67], [-3.59, -9.2, 23.67], [-3.58, -5.26, 23.67], [-3.56, -3.83, 24.72], [-3.55, -0.99, 24.72], [-0.55, -0.56, 57.94], [-2.88, -0.56, 56.66], [-2.88, -0.56, 53.87], [-0.55, -0.56, 52.59], [-1.77, -2.49, 49.45], [-0.51, -0.56, 48.18], [-0.52, -0.56, 45.39], [-1.77, -2.49, 44.11], [-0.54, -0.56, 40.97], [-2.88, -0.56, 39.69], [-2.88, -0.56, 36.9], [-0.55, -0.56, 35.62], [-1.77, -2.49, 32.48], [-0.52, -0.56, 31.2], [-0.53, -0.57, 28.41], [-1.78, -2.49, 27.16], [-4.14, -2.49, 57.94], [-6.47, -2.49, 56.66], [-6.47, -2.49, 53.87], [-4.14, -2.49, 52.59], [-5.36, -4.42, 49.45], [-4.1, -2.49, 48.18], [-4.11, -2.49, 45.39], [-5.36, -4.42, 44.11], [-4.13, -2.49, 40.97], [-6.47, -2.49, 39.69], [-6.47, -2.49, 36.9], [-4.14, -2.49, 35.62], [-5.36, -4.42, 32.48], [-4.1, -2.49, 31.2], [-4.09, -2.49, 28.43], [-5.37, -4.43, 27.19], [-4.14, -6.35, 57.94], [-6.47, -6.35, 56.66], [-6.47, -6.34, 53.87], [-4.14, -6.34, 52.59], [-5.36, -8.28, 49.45], [-4.1, -6.35, 48.18], [-4.11, -6.34, 45.39], [-5.36, -8.27, 44.11], [-4.13, -6.35, 40.97], [-6.47, -6.35, 39.69], [-6.47, -6.34, 36.9], [-4.14, -6.34, 35.62], [-5.36, -8.28, 32.48], [-4.1, -6.35, 31.22], [-4.11, -6.35, 28.43], [-5.36, -8.26, 27.1], [-7.73, -4.42, 57.94], [-2.88, -4.42, 56.66], [-2.88, -4.41, 53.87], [-7.73, -4.41, 52.59], [-8.95, -6.35, 49.45], [-7.7, -4.42, 48.18], [-7.7, -4.42, 45.39], [-8.95, -6.34, 44.11], [-7.72, -4.42, 40.97], [-2.88, -4.42, 39.69], [-2.88, -4.41, 36.9], [-7.73, -4.41, 35.62], [-8.95, -6.35, 32.48], [-7.7, -4.42, 31.2], [-7.71, -4.41, 28.41], [-8.95, -6.36, 27.1], [-7.73, -8.28, 57.94], [-10.06, -8.27, 56.66], [-10.06, -8.27, 53.87], [-7.73, -8.27, 52.59], [-5.36, -0.56, 49.45], [-7.7, -8.28, 48.18], [-7.7, -8.27, 45.39], [-5.36, -0.56, 44.11], [-7.72, -8.27, 40.97], [-10.06, -8.28, 39.69], [-10.06, -8.27, 36.9], [-7.73, -8.27, 35.62], [-5.36, -0.56, 32.48], [-7.69, -8.27, 31.21], [-7.69, -8.27, 28.43], [-5.37, -0.55, 27.2]], "largest_force_eV_per_A": 0.068}, "run_times": ["structure search with the learned potential PET-MAD and D3 (208 atoms): 325 s on 16 vCPUs (Intel Xeon).", "r²SCAN+rVV10 potentials and edges of a bulk crystal in our DFT code, 2 runs (8 to 16 atoms): 7 s each on 16 vCPUs (AMD EPYC).", "HSE06 band edges of a bulk crystal in our DFT code, 2 runs (8 to 16 atoms): 10 to 11 s each on 16 vCPUs (AMD EPYC).", "r²SCAN+rVV10 relaxation of a slab in our DFT code, 3 runs (80 to 208 atoms): 109 to 1,014 s each on 16 vCPUs (Intel Xeon).", "r²SCAN+rVV10 single point of a slab in our DFT code, 3 runs (80 to 208 atoms): 59 to 330 s each on 16 vCPUs (AMD EPYC, Intel Xeon)."]}